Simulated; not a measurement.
{"material": "Fm-3m PrH₂(110) on P6₃/mmc AgAlO₂(10-10)", "family": "metals on semiconductors and insulators", "design": {"substrate": "AgAlO2", "film": "PrH2", "fit": 1}, "method": "One abrupt interface between two stoichiometric slabs in vacuum, at 0 K, with the film strained to the substrate. Indices are on the axes of each space group's standard setting. Each crystal was relaxed beforehand in r²SCAN+rVV10 in VASP. The learned potential PET-MAD ranked its faces and endings, and with D3 chose the arrangement, and but for magnetic metals and some other magnets set the film's thinning and inner displacements and each slab's far face, which DFT holds as they are. r²SCAN+rVV10 in our DFT code (PAW, 480 eV, dipole correction) relaxed up to 6 Å on each side of the interface, and the same atoms of each slab alone, for up to three pairs of endings. The values are those of the pair with the highest work of separation less the cost of its two cuts, which is the potential's less what the bare slabs gain in DFT. Band edges are those of the unstrained bulk crystals in HSE06, plus any spin–orbit shift from r²SCAN in VASP, lined up by the atoms' potentials in each slab's middle, and followed to the interface along any field there.", "check_against_measurements": {"summary": "The barriers were compared with published measurements on 249 pairs, whatever face was measured and with a pair's two barriers related by its measured gap, and were 0.45 eV off for electrons and 0.53 for holes (root mean square), with the largest misses on wide gaps. Their differences between two substrates under one metal beat predicting none, though for electrons only narrowly without the gaps of over 5 eV, but those between two metals on one substrate didn't: they were 0.44 eV off against 0.38, though 70% of those measured at 0.2 eV or more had the right sign. The works were compared with those of 62 pairs, mostly from liquid drops on ceramics or glass and then raised by 28% (the median by which the solid metals' calculated surface energies exceed their liquids' measured surface tensions), and were 0.76 J/m² too high on average, most of all on nitrides, SiC and diamond, and their differences were worse than predicting none (1.04 against 0.54 J/m²). The dipole is unchecked. Where two metals' barriers were calculated to differ by 0.65 eV or more, the measured difference was typically a third of that, so a ranking of metals is the calculation's, and may not hold in real contacts. The 25 electron barriers that were calculated at 0.6 eV or less, with 1.5 eV or more for holes, were 0.5 eV too low on average. About a fifth of the library was added after this comparison: most of its magnets, ordered alloys and semimetals, every crystal of over 24 atoms, and those with Pr, Nd or a noble gas. Eleven electron barriers with those metals, seven of them Cr's, were then 0.77 eV off, or 0.43 without Cr on BN, which was 2.2 eV too low. Three more were stopped unfinished.", "properties": {"electron barrier": {"bar": "missed, with an error in a change of substrate of 0.63 eV, against a bar of 0.40 and 1.31 for predicting no change", "least_change_taken_as_resolved": "0.65 eV"}, "hole barrier": {"bar": "missed, with an error in a change of substrate of 0.80 eV, against a bar of 0.40 and 1.71 for predicting no change", "least_change_taken_as_resolved": "0.8 eV"}}, "failed": {"a barrier's change between two metals on one substrate": "an error of 0.44 eV, against a bar of 0.40 and 0.38 for predicting no change", "work of separation": "an error in a change of 1.04 J/m², against a bar of 0.45 and 0.54 for predicting no change"}}, "known_limit": "Against measurements of liquid metals on crystals with a gap, this method's works of separation did worse than predicting no change. They are those of ideal, clean faces, and can be many times the measured ones, above all on diamond, SiC and nitrides.", "warnings": ["The 4f electrons of Pr are held in the core, as for a trivalent atom, by pslibrary's PAW files with an added f projector that was set by agreement with VASP.", "Nothing tests how far the two crystals would react in time, or whether this interface could be grown. Other faces, endings or oxygen contents can give very different values."], "substrate": {"formula": "AgAlO2", "space_group": "P6_3/mmc", "lattice_lengths_A": [2.869, 2.869, 12.224], "face": "(10-10)", "cells_in_the_ending": 1, "outer_planes_before_relaxing": "AgO₂, Al₂ at 0.8 Å, AgO₂ at 1.7 Å, AgO₂ at 2.5 Å", "on_the_relaxed_bare_face": "each element's outermost atom lies at a depth of 0.0 Å for Ag, 0.2 Å for O and 1.0 Å for Al", "hse06_gap_eV": 2.88, "r2scan_rvv10_gap_without_spin_orbit_coupling_eV": 1.92, "spin_orbit_coupling_included": true, "bare_ionisation_energy_eV": 6.54, "bare_electron_affinity_eV": 3.66}, "film": {"formula": "PrH2", "space_group": "Fm-3m", "lattice_lengths_A": [5.542, 5.542, 5.542], "face": "(110)", "cells_in_the_ending": 1, "outer_planes_before_relaxing": "PrH₂, PrH₂ at 2.0 Å", "on_the_relaxed_bare_face": "each element's outermost atom lies at a depth of 0.0 Å for H and 0.2 Å for Pr", "note": "The lattice lengths are the unstrained crystal's, and the bare levels the strained film's.", "bare_work_function_eV": 1.96}, "fit": "3 cells of PrH₂(110) on 2 of AgAlO₂(10-10), with [001] along [1-210], in 70.1 Å² and 182 atoms; the film is strained by +4.0% and +3.5% in the plane and −1.7% along its normal", "values": {"electron_barrier_eV": 0.53, "hole_barrier_eV": 2.35, "work_of_separation_J_per_m2": 1.36, "shortest_distance_across_A": 1.94, "interface_dipole_eV": -2.23}, "standard_errors": {}, "definitions": {"electron_barrier_eV": "The substrate's conduction edge less the Fermi level.", "hole_barrier_eV": "The Fermi level less the substrate's valence edge.", "work_of_separation_J_per_m2": "The energy to part the interface into two relaxed slabs, with the film still strained.", "shortest_distance_across_A": "The shortest distance between an atom of the substrate and one of the film.", "interface_dipole_eV": "How far joining raises the film's levels against the substrate's, from where a common vacuum level puts them."}, "search": ["the learned potential PET-MAD, with D3's dispersion, relaxed 32 placings, and has a work of separation of 1.63 J/m² for this one", "AgAlO₂ ends, before relaxing and in one cell of its face, in AgO₂, Al₂ at 0.8 Å, AgO₂ at 1.7 Å, AgO₂ at 2.5 Å", "PrH₂ ends, before relaxing and in one cell of its face, in PrH₂, PrH₂ at 2.0 Å", "the potential has no spin, and was given La in place of Pr"], "other_endings": [], "bonding": "shortest distance across 1.94 Å (H–Ag, the film's atom first); contacts within 1.17 times their covalent radii and 0.7 Å of both atoms' shortest: H–Ag 2.9 per nm² at 1.94 Å, Pr–O 5.7 per nm² at 2.39 Å", "structure": {"cell_A": [[5.738, 0.0, 0.0], [0.0, 12.224, 0.0], [0.0, 0.0, 44.8]], "symbols": "Ag O O Al Al Ag O O Ag O O Al Al Ag O O Ag O O Al Al Ag O O Ag O O Al Al Ag O O Ag O O Al Al Ag O O Ag O O Al Al Ag O O Ag O O Al Al Ag O O Ag O O Al Al Ag O O Ag O O Al Al Ag O O Ag O O Al Al Ag O O Ag O O Al Al Ag O O Ag O O Al Al Ag O O Ag O O Al Al Ag O O Ag O O Al Al Ag O O Ag O O Al Al Ag O O Ag O O Al Al Ag O O Pr H H Pr H H Pr H H Pr H H Pr H H Pr H H Pr H H Pr H H Pr H H Pr H H Pr H H Pr H H Pr H H Pr H H Pr H H Pr H H Pr H H Pr H H", "substrate_atoms": 128, "positions_from_the_learned_potential_A": [[0.0, 3.05, 6.71], [5.74, 0.95, 6.89], [5.74, 5.16, 6.89], [1.43, 0.21, 7.73], [1.43, 5.9, 7.73], [2.87, 9.17, 8.43], [2.87, 11.29, 8.43], [2.87, 7.04, 8.43], [1.43, 3.05, 9.31], [1.43, 0.96, 9.42], [1.43, 5.15, 9.42], [5.74, 12.2, 10.18], [5.74, 6.13, 10.18], [1.44, 9.17, 10.97], [1.43, 11.25, 11.0], [1.43, 7.08, 11.0], [0.0, 3.06, 11.82], [0.0, 0.94, 11.84], [5.74, 5.17, 11.84], [1.43, 0.0, 12.66], [1.43, 6.11, 12.66], [2.87, 9.17, 13.49], [2.87, 11.27, 13.49], [2.87, 7.07, 13.49], [1.43, 3.06, 14.32], [1.43, 0.95, 14.32], [1.43, 5.16, 14.32], [0.0, 0.0, 15.15], [0.0, 6.11, 15.15], [1.43, 9.17, 15.97], [1.43, 11.27, 15.97], [1.43, 7.07, 15.97], [0.0, 3.06, 16.8], [0.0, 0.95, 16.8], [0.0, 5.16, 16.8], [1.43, 0.0, 17.63], [1.43, 6.11, 17.63], [2.87, 9.17, 18.46], [2.87, 11.27, 18.46], [2.87, 7.07, 18.46], [1.43, 3.06, 19.29], [1.43, 0.95, 19.29], [1.43, 5.16, 19.29], [0.0, 0.0, 20.12], [0.0, 6.11, 20.12], [1.44, 9.17, 21.0], [1.43, 11.27, 20.97], [1.43, 7.07, 20.97], [0.0, 3.06, 21.76], [0.0, 0.95, 21.78], [0.0, 5.17, 21.78], [1.43, 0.02, 22.57], [1.43, 6.1, 22.57], [2.87, 9.17, 23.63], [2.87, 11.3, 23.45], [2.87, 7.04, 23.44], [1.43, 3.06, 24.28], [1.42, 1.01, 24.23], [1.42, 5.11, 24.24], [0.0, 0.02, 25.09], [0.0, 6.11, 25.1], [1.41, 9.18, 26.12], [1.49, 11.77, 26.12], [1.49, 6.58, 26.12], [2.87, 3.05, 6.71], [2.87, 0.95, 6.89], [2.87, 5.16, 6.89], [4.3, 0.21, 7.73], [4.3, 5.9, 7.73], [0.0, 9.17, 8.43], [5.74, 11.29, 8.43], [5.74, 7.04, 8.43], [4.3, 3.05, 9.31], [4.3, 0.96, 9.42], [4.3, 5.15, 9.42], [2.87, 12.2, 10.18], [2.87, 6.13, 10.18], [4.3, 9.17, 10.97], [4.3, 11.25, 11.0], [4.3, 7.08, 11.0], [2.87, 3.06, 11.82], [2.87, 0.94, 11.84], [2.87, 5.17, 11.84], [4.3, 0.0, 12.66], [4.3, 6.11, 12.66], [5.74, 9.17, 13.49], [5.74, 11.27, 13.49], [5.74, 7.07, 13.49], [4.3, 3.06, 14.32], [4.3, 0.95, 14.32], [4.3, 5.16, 14.32], [2.87, 0.0, 15.15], [2.87, 6.11, 15.15], [4.3, 9.17, 15.97], [4.3, 11.27, 15.97], [4.3, 7.07, 15.97], [2.87, 3.06, 16.8], [2.87, 0.95, 16.8], [2.87, 5.16, 16.8], [4.3, 0.0, 17.63], [4.3, 6.11, 17.63], [5.74, 9.17, 18.46], [5.74, 11.27, 18.46], [5.74, 7.07, 18.46], [4.3, 3.06, 19.29], [4.3, 0.95, 19.29], [4.3, 5.16, 19.29], [2.87, 0.0, 20.12], [2.87, 6.11, 20.12], [4.3, 9.17, 21.0], [4.31, 11.27, 20.97], [4.31, 7.07, 20.97], [2.87, 3.06, 21.76], [2.87, 0.95, 21.78], [2.87, 5.16, 21.78], [4.31, 0.02, 22.57], [4.31, 6.1, 22.57], [0.0, 9.17, 23.6], [0.0, 11.29, 23.5], [0.0, 7.06, 23.5], [4.31, 3.06, 24.29], [4.32, 1.01, 24.23], [4.32, 5.11, 24.24], [2.87, 0.05, 24.97], [2.87, 6.07, 24.98], [4.33, 9.18, 26.13], [4.26, 11.77, 26.13], [4.25, 6.57, 26.13], [0.01, 5.1, 37.85], [1.31, 7.14, 38.08], [4.44, 3.06, 38.09], [2.87, 3.07, 36.15], [4.25, 5.11, 36.1], [1.49, 5.11, 36.1], [0.01, 5.11, 34.12], [1.44, 3.07, 34.12], [4.31, 7.15, 34.12], [2.87, 3.07, 32.19], [4.26, 5.12, 32.16], [1.48, 5.12, 32.16], [0.0, 5.11, 30.2], [1.39, 3.07, 30.2], [4.35, 3.07, 30.2], [2.87, 3.07, 28.41], [4.17, 5.01, 28.43], [1.56, 5.0, 28.43], [0.01, 9.18, 37.85], [1.31, 11.21, 38.08], [4.44, 7.14, 38.09], [2.87, 7.14, 36.15], [4.25, 9.18, 36.1], [1.49, 9.18, 36.1], [0.01, 9.18, 34.12], [1.44, 7.15, 34.12], [4.31, 11.22, 34.12], [2.87, 7.16, 32.14], [4.3, 9.18, 32.09], [1.44, 9.18, 32.09], [0.01, 9.18, 30.05], [1.4, 7.15, 30.12], [4.34, 7.15, 30.11], [2.87, 7.03, 27.97], [4.19, 9.18, 28.19], [1.55, 9.18, 28.19], [0.01, 1.03, 37.85], [1.31, 3.07, 38.08], [4.44, 11.21, 38.09], [2.87, 11.22, 36.15], [4.25, 1.03, 36.1], [1.49, 1.03, 36.1], [0.01, 1.03, 34.12], [1.44, 11.22, 34.12], [4.31, 3.07, 34.12], [2.87, 11.2, 32.14], [4.26, 1.02, 32.16], [1.48, 1.02, 32.16], [0.0, 1.03, 30.19], [1.4, 11.22, 30.12], [4.34, 11.22, 30.12], [2.87, 11.33, 27.97], [4.17, 1.13, 28.42], [1.56, 1.14, 28.42]], "relaxed_positions_A": [[0.0, 3.05, 6.71], [5.74, 0.95, 6.89], [5.74, 5.16, 6.89], [1.43, 0.21, 7.73], [1.43, 5.9, 7.73], [2.87, 9.17, 8.43], [2.87, 11.29, 8.43], [2.87, 7.04, 8.43], [1.43, 3.05, 9.31], [1.43, 0.96, 9.42], [1.43, 5.15, 9.42], [5.74, 12.2, 10.18], [5.74, 6.13, 10.18], [1.44, 9.17, 10.97], [1.43, 11.25, 11.0], [1.43, 7.08, 11.0], [0.0, 3.06, 11.82], [0.0, 0.94, 11.84], [5.74, 5.17, 11.84], [1.43, 0.0, 12.66], [1.43, 6.11, 12.66], [2.87, 9.17, 13.49], [2.87, 11.27, 13.49], [2.87, 7.07, 13.49], [1.43, 3.06, 14.32], [1.43, 0.95, 14.32], [1.43, 5.16, 14.32], [0.0, 0.0, 15.15], [0.0, 6.11, 15.15], [1.43, 9.17, 15.97], [1.43, 11.27, 15.97], [1.43, 7.07, 15.97], [0.0, 3.06, 16.8], [0.0, 0.95, 16.8], [0.0, 5.16, 16.8], [1.43, 0.0, 17.63], [1.43, 6.11, 17.63], [2.87, 9.17, 18.46], [2.87, 11.27, 18.46], [2.87, 7.07, 18.46], [1.43, 3.06, 19.29], [1.43, 0.95, 19.29], [1.43, 5.16, 19.29], [0.0, 0.0, 20.12], [0.0, 6.11, 20.12], [1.44, 9.17, 21.06], [1.43, 11.27, 20.95], [1.43, 7.07, 20.95], [0.0, 3.06, 21.78], [0.0, 0.96, 21.76], [0.0, 5.16, 21.76], [1.43, 0.02, 22.58], [1.43, 6.1, 22.58], [2.87, 9.17, 23.85], [2.87, 11.33, 23.41], [2.87, 7.01, 23.41], [1.43, 3.06, 24.32], [1.42, 1.03, 24.22], [1.42, 5.09, 24.23], [0.0, 0.0, 25.1], [-0.0, 6.12, 25.1], [1.41, 9.18, 26.27], [1.48, 11.76, 26.1], [1.48, 6.59, 26.1], [2.87, 3.05, 6.71], [2.87, 0.95, 6.89], [2.87, 5.16, 6.89], [4.3, 0.21, 7.73], [4.3, 5.9, 7.73], [0.0, 9.17, 8.43], [5.74, 11.29, 8.43], [5.74, 7.04, 8.43], [4.3, 3.05, 9.31], [4.3, 0.96, 9.42], [4.3, 5.15, 9.42], [2.87, 12.2, 10.18], [2.87, 6.13, 10.18], [4.3, 9.17, 10.97], [4.3, 11.25, 11.0], [4.3, 7.08, 11.0], [2.87, 3.06, 11.82], [2.87, 0.94, 11.84], [2.87, 5.17, 11.84], [4.3, 0.0, 12.66], [4.3, 6.11, 12.66], [5.74, 9.17, 13.49], [5.74, 11.27, 13.49], [5.74, 7.07, 13.49], [4.3, 3.06, 14.32], [4.3, 0.95, 14.32], [4.3, 5.16, 14.32], [2.87, 0.0, 15.15], [2.87, 6.11, 15.15], [4.3, 9.17, 15.97], [4.3, 11.27, 15.97], [4.3, 7.07, 15.97], [2.87, 3.06, 16.8], [2.87, 0.95, 16.8], [2.87, 5.16, 16.8], [4.3, 0.0, 17.63], [4.3, 6.11, 17.63], [5.74, 9.17, 18.46], [5.74, 11.27, 18.46], [5.74, 7.07, 18.46], [4.3, 3.06, 19.29], [4.3, 0.95, 19.29], [4.3, 5.16, 19.29], [2.87, 0.0, 20.12], [2.87, 6.11, 20.12], [4.3, 9.17, 21.06], [4.31, 11.27, 20.95], [4.31, 7.07, 20.95], [2.87, 3.06, 21.77], [2.87, 0.97, 21.75], [2.87, 5.14, 21.75], [4.31, 0.02, 22.58], [4.31, 6.1, 22.58], [-0.0, 9.17, 23.72], [0.0, 11.31, 23.48], [0.0, 7.03, 23.48], [4.3, 3.06, 24.32], [4.32, 1.03, 24.22], [4.32, 5.09, 24.23], [2.87, 0.03, 24.97], [2.87, 6.09, 24.97], [4.33, 9.18, 26.27], [4.26, 11.76, 26.1], [4.26, 6.59, 26.1], [0.0, 5.1, 37.64], [1.3, 7.14, 37.87], [4.43, 3.06, 37.88], [2.87, 3.07, 35.94], [4.25, 5.1, 35.88], [1.49, 5.11, 35.88], [0.0, 5.1, 33.91], [1.43, 3.07, 33.91], [4.3, 7.14, 33.91], [2.87, 3.07, 32.06], [4.24, 5.11, 32.04], [1.49, 5.11, 32.04], [-0.0, 5.09, 30.12], [1.39, 3.07, 30.14], [4.34, 3.07, 30.14], [2.87, 3.07, 28.39], [4.18, 4.99, 28.38], [1.56, 4.99, 28.38], [0.0, 9.18, 37.64], [1.3, 11.21, 37.87], [4.43, 7.14, 37.88], [2.87, 7.14, 35.94], [4.25, 9.18, 35.88], [1.49, 9.18, 35.88], [0.0, 9.18, 33.91], [1.43, 7.14, 33.91], [4.3, 11.22, 33.91], [2.87, 7.14, 32.0], [4.27, 9.18, 31.98], [1.47, 9.18, 31.98], [-0.0, 9.18, 30.07], [1.37, 7.14, 30.03], [4.37, 7.14, 30.03], [2.87, 6.97, 28.01], [4.17, 9.18, 28.2], [1.56, 9.18, 28.2], [0.0, 1.03, 37.64], [1.3, 3.06, 37.87], [4.43, 11.21, 37.88], [2.87, 11.21, 35.94], [4.25, 1.03, 35.88], [1.49, 1.03, 35.88], [0.0, 1.03, 33.91], [1.43, 11.22, 33.91], [4.3, 3.07, 33.91], [2.87, 11.22, 32.0], [4.24, 1.02, 32.04], [1.49, 1.02, 32.04], [-0.0, 1.04, 30.12], [1.37, 11.22, 30.03], [4.37, 11.22, 30.03], [2.87, 11.38, 28.01], [4.18, 1.14, 28.38], [1.56, 1.14, 28.38]], "largest_force_eV_per_A": 0.078}, "run_times": ["structure search with the learned potential PET-MAD and D3 (182 atoms): 468 s on 16 vCPUs (Intel Xeon).", "r²SCAN+rVV10 potentials and edges of a bulk crystal in our DFT code (8 atoms): 3 s on 16 vCPUs (AMD EPYC).", "HSE06 band edges of a bulk crystal in our DFT code (8 atoms): 8 s on 16 vCPUs (AMD EPYC).", "r²SCAN+rVV10 relaxation of a slab in our DFT code, 3 runs (54 to 182 atoms): 102 to 920 s each on 16 vCPUs (AMD EPYC, Intel Xeon).", "r²SCAN+rVV10 single point of a slab in our DFT code, 3 runs (54 to 182 atoms): 33 to 645 s each on 16 vCPUs (Intel Xeon)."]}